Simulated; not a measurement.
{"formula": "V6Mo5Ni", "space_group": "Immm", "property": "orbital make-up of the electronic states", "method": {"name": "r²SCAN, with Löwdin's projections of the states", "program": "our DFT code", "known_error": "In our tests on 61 crystals, our DFT code and VASP agreed within 0.05 eV on a centre and 1 point on a share nine times in ten, but another choice of orbitals often changes a share by 10 to 60% of itself, and typically moves a centre by 0.1 eV, or by 0.3 for an early metal's d and 0.7 for a metal's p."}, "notes": ["Our DFT code projects the states on free atoms' orbitals, made orthogonal by Löwdin's method, and our own script averages over energy, so counts and shares are approximate.", "A shell's centre is the mean energy of the middle 80% of its filled states, over all its element's atoms, and its marks are the means around their 10% and 90% points. Its count includes its share of the bonds, so a formally empty shell has one too.", "Energies are from the Fermi level, and states are counted down to −12 eV, or −17 for V 3d and Mo 4d. A shell may have gaps between its marks, so its centre is a mean and needn't be a level. Weight in a distant band can pull a mark far out, and the centre too.", "Densities of states are of both spins, and are converged to about 5%, except beside narrow peaks and in dips. Those at the Fermi level are averaged over about 0.1 eV, so beside a steep edge they take in its tail.", "The rest of the states lies in shells that aren't named, such as most elements' outer s, or in no orbital, as between the atoms. Most metals' empty p shells aren't projected on, so their neighbours' counts and shares take in part of that weight."], "values": {"filled_shells": {"V 3d": {"electrons_per_atom": 3.9, "centre_eV": -1.89, "lower_mark_eV": -3.8, "upper_mark_eV": -0.5}, "Mo 4d": {"electrons_per_atom": 5.4, "centre_eV": -2.36, "lower_mark_eV": -4.0, "upper_mark_eV": -0.7}, "Ni 3d": {"electrons_per_atom": 8.7, "centre_eV": -2.43, "lower_mark_eV": -3.5, "upper_mark_eV": -1.1}}, "states_at_the_fermi_level_per_eV_per_atom": 0.57, "mean_states_per_eV_per_atom_in_ranges_from_the_fermi_level": {"−1.5 to 0 eV": 1.2, "−0.3 to 0 eV": 0.67, "0 to 0.3 eV": 0.8, "0 to 1.5 eV": 0.84}, "shares_at_the_fermi_level_percent": {"V 3d": 48, "Mo 4d": 28, "Ni 3d": 9, "the rest": 15}, "states_at_the_fermi_level_per_eV_per_atom_of_its_element": {"V 3d": 0.55, "Mo 4d": 0.38, "Ni 3d": 0.61}}, "structure": {"cell": {"a": 4.28, "b": 6.058, "c": 12.883}, "sites": [["V", "4g", 0, 0.2454, 0], ["V", "8l", 0, 0.2521, 0.3327], ["Mo", "2b", 0, 0.5, 0.5], ["Mo", "4i", 0, 0, 0.1679], ["Mo", "4j", 0.5, 0, 0.3394], ["Ni", "2c", 0.5, 0.5, 0]], "relaxed_in": "r²SCAN", "starting_structure": "a guess, made by putting other elements into a known structure and scaling its cell"}, "ground_state": {"method": "r²SCAN", "program": "our DFT code", "energy_above_hull_meV_per_atom": 29, "magnetic_order": "none"}, "notes_on_the_results": {"notes": ["Within 1.5 eV of the Fermi level the density of states, per eV and atom and averaged over about 0.1 eV, is highest (1.54) at −0.90 eV. Within 1.5 eV of the Fermi level it is lowest (0.57) at the Fermi level."]}, "run_times": {"this_property": ["Our DFT code, r²SCAN single point with density of states (12 atoms, 9×9×9 k-mesh, 16×16×16 k-mesh for the density of states): 50 s on 16 vCPUs (AMD EPYC)."]}}